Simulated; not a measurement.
{"series": "Adsorption of compounds of Ru on bare anatase TiO₂(101), beyond DFT", "what_changes": "the ligands", "about": "These values are gathered from the members' own records, and the series may have further members that aren't given here. A pair of members is compared in the methods that have both. The methods disagree on it if two put it in opposite orders, each by more than any stated margin, and it's otherwise too close to tell if one is within that margin. Signs are counted likewise. A percentage is null where the mean size is within the margin. Agreement between methods doesn't show that they're right.", "quantities": [{"quantity": "adsorption energy, in eV", "methods_and_checks": ["Plane-wave PAW DFT, with one adsorbate in a periodic slab's cell. A learned potential proposed the poses, r²SCAN+rVV10 relaxed the best, and the other functionals took its lowest structure, which they relaxed again on metals and left as it was elsewhere, so another form may be lower in them. Each value is for the lowest structure found in which the adsorbate stays whole, counted from the clean slab and the free adsorbate, and is negative for binding. A member that reacted in every start, or in effect in its lowest structure, is missing. Reactions weren't searched for and no barrier was calculated, so a member with no remark on a lower product may be only metastable too. Members can also differ in their cell, as each one's coverage shows, and unlike surfaces in their slab's thickness and in how fully they're ended. The methods beyond DFT are single points on r²SCAN+rVV10's structures. The RPA takes the whole slab and PBEsol's orbitals, and rSE adds renormalised single excitations. A CCSD(T)-corrected value is RPA+rSE's on the slab, or failing that r²SCAN+rVV10's, plus CCSD(T)'s difference from it on a capped cluster."], "members": [{"member": "RuO4", "note": "0.9 per nm²; O bonded to the surface's Ti at 2.45 Å; in r²SCAN+rVV10 its class is unchecked against measurements; in RPA+rSE its class is unchecked against measurements", "RPA+rSE": -0.94, "RPA": -0.62, "r²SCAN+rVV10": -0.84, "rev-vdW-DF2": -0.62, "RPBE-D3": -0.71, "HSE06-D3": -0.81, "ωB97M-V": -0.73}, {"member": "RuCp2", "note": "0.9 per nm²; C partly bonded to the surface's Ti at 2.86 Å; in r²SCAN+rVV10 its class is unchecked against measurements; in RPA+rSE its class is unchecked against measurements", "RPA+rSE": -0.74, "RPA": -0.53, "r²SCAN+rVV10": -0.67, "rev-vdW-DF2": -0.53, "RPBE-D3": -0.63, "HSE06-D3": -0.79, "ωB97M-V": -0.7}], "agreement": {"margin": 0.05, "all methods": {"on_each_member's_sign": {"agree": 2, "disagree": 0}, "on_each_pair's_order": {"agree": 0, "disagree": 0, "too_close_to_tell": 1}}, "RPA against RPA+rSE": {"on_each_member's_sign": {"agree": 2, "disagree": 0}, "on_each_pair's_order": {"agree": 1, "disagree": 0}, "mean_difference": 0.265, "mean_absolute_difference_as_percent_of_the_mean_size": 31.5, "mean_absolute_difference_in_changes_between_members_as_percent_of_their_mean_size": 55.0}, "r²SCAN+rVV10 against RPA+rSE": {"on_each_member's_sign": {"agree": 2, "disagree": 0}, "on_each_pair's_order": {"agree": 1, "disagree": 0}, "mean_difference": 0.085, "mean_absolute_difference_as_percent_of_the_mean_size": 10.1, "mean_absolute_difference_in_changes_between_members_as_percent_of_their_mean_size": 15.0}, "rev-vdW-DF2 against RPA+rSE": {"on_each_member's_sign": {"agree": 2, "disagree": 0}, "on_each_pair's_order": {"agree": 1, "disagree": 0}, "mean_difference": 0.265, "mean_absolute_difference_as_percent_of_the_mean_size": 31.5, "mean_absolute_difference_in_changes_between_members_as_percent_of_their_mean_size": 55.0}, "RPBE-D3 against RPA+rSE": {"on_each_member's_sign": {"agree": 2, "disagree": 0}, "on_each_pair's_order": {"agree": 1, "disagree": 0}, "mean_difference": 0.17, "mean_absolute_difference_as_percent_of_the_mean_size": 20.2, "mean_absolute_difference_in_changes_between_members_as_percent_of_their_mean_size": 60.0}, "HSE06-D3 against RPA+rSE": {"on_each_member's_sign": {"agree": 2, "disagree": 0}, "on_each_pair's_order": {"agree": 0, "disagree": 0, "too_close_to_tell": 1}, "mean_difference": 0.04, "mean_absolute_difference_as_percent_of_the_mean_size": 10.7, "mean_absolute_difference_in_changes_between_members_as_percent_of_their_mean_size": 90.0}, "ωB97M-V against RPA+rSE": {"on_each_member's_sign": {"agree": 2, "disagree": 0}, "on_each_pair's_order": {"agree": 0, "disagree": 0, "too_close_to_tell": 1}, "mean_difference": 0.125, "mean_absolute_difference_as_percent_of_the_mean_size": 14.9, "mean_absolute_difference_in_changes_between_members_as_percent_of_their_mean_size": 85.0}}}]}